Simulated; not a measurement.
{"series": "Local modes of C_O–Nb_Hf in monoclinic HfO₂, by charge", "what_changes": "the charge", "about": "These values are gathered from the members' own records, and the series may have further members that aren't given here. A pair of members is compared in the methods that have both. The methods disagree on it if two put it in opposite orders, each by more than any stated margin, and it's otherwise too close to tell if one is within that margin. Signs are counted likewise. A percentage is null where the mean size is within the margin. Agreement between methods doesn't show that they're right.", "quantities": [{"quantity": "the harmonic wavenumber of the highest local vibrational mode of the defect's light atoms and their neighbours, in cm⁻¹", "methods_and_checks": ["Plane-wave PAW DFT in VASP, by finite displacements, in cells of 64 to 224 sites. Each method relaxes the defect itself, on one fixed lattice. A mode counts as local only outside the host's phonon bands, so a defect with none may still vibrate faster than one whose mode lies in a gap between them. Another method's value is for the mode that is highest in r²SCAN, though it may not be that method's own highest. It's r²SCAN's value times their ratio, which may be from a smaller cell or fewer k-points. A small v is a vacancy. For modes of heavier atoms, r²SCAN passed a check against 45 measured lines in semiconductors, with none in an oxide. It found no mode for one. Its harmonic values of the rest were 2.0% off on average and 9% at worst, and its changes between defects in one host were 8% off, with the right sign in 269 of the 270 that were over 3%. HSE06 was about 2% off, and PBEsol and RPBE 3 to 4% too low."], "members": [{"member": "-1", "note": "In r²SCAN it lies 12% above the host's phonon bands. The light atom with the largest share is C (82%), which is nearest to Nb at 1.92 Å and Hf at 2.19 Å.", "r²SCAN": 916.0, "HSE06": 933.0, "PBEsol": 887.0, "RPBE": 907.0}, {"member": "+2", "note": "In r²SCAN it lies 17% above the host's phonon bands. The light atom with the largest share is C (62%), which is nearest to O at 1.41 Å and Nb at 2.04 Å.", "r²SCAN": 960.0, "HSE06": 1014.0, "PBEsol": 989.0, "RPBE": 960.0}, {"member": "+3", "note": "In r²SCAN it lies 12% above the host's phonon bands. The light atom with the largest share is C (81%), which is nearest to O at 1.49 Å and O at 1.50 Å. Its form may be metastable in r²SCAN.", "r²SCAN": 921.0, "HSE06": 967.0, "PBEsol": 913.0, "RPBE": 911.0}], "agreement": {"margin": 10.0, "all methods": {"on_each_member's_sign": {"agree": 3, "disagree": 0}, "on_each_pair's_order": {"agree": 2, "disagree": 0, "too_close_to_tell": 1}}, "HSE06 against r²SCAN": {"on_each_member's_sign": {"agree": 3, "disagree": 0}, "on_each_pair's_order": {"agree": 2, "disagree": 0, "too_close_to_tell": 1}, "mean_difference": 39.0, "mean_absolute_difference_as_percent_of_the_mean_size": 4.2, "mean_absolute_difference_in_changes_between_members_as_percent_of_their_mean_size": 84.1}, "PBEsol against r²SCAN": {"on_each_member's_sign": {"agree": 3, "disagree": 0}, "on_each_pair's_order": {"agree": 2, "disagree": 0, "too_close_to_tell": 1}, "mean_difference": -2.67, "mean_absolute_difference_as_percent_of_the_mean_size": 2.4, "mean_absolute_difference_in_changes_between_members_as_percent_of_their_mean_size": 131.8}, "RPBE against r²SCAN": {"on_each_member's_sign": {"agree": 3, "disagree": 0}, "on_each_pair's_order": {"agree": 2, "disagree": 0, "too_close_to_tell": 1}, "mean_difference": -6.33, "mean_absolute_difference_as_percent_of_the_mean_size": 0.7, "mean_absolute_difference_in_changes_between_members_as_percent_of_their_mean_size": 22.7}}}]}